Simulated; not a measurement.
{"series": "Thermal ALD on W(110) from WOCl4", "what_changes": "the co-reactant", "about": "These values are gathered from the members' own records, and the series may have further members that aren't given here. A pair of members is compared in the methods that have both. The methods disagree on it if two put it in opposite orders, each by more than any stated margin, and it's otherwise too close to tell if one is within that margin. Signs are counted likewise. A percentage is null where the mean size is within the margin. Agreement between methods doesn't show that they're right.", "quantities": [{"quantity": "the lowest temperature at which the film grows, limited or not, in K", "methods_and_checks": ["Our own mean-field simulations of thermal ALD on one face of the film, every 25 °C from 50 to 650 °C, with rate constants from plane-wave DFT: rev-vdW-DF2's structures and vibrations, and each functional's single points. Doses are 10 Pa of the precursor for 2 s and 100 Pa of each co-reactant for 10 s. optB88-vdW is close kin to rev-vdW-DF2, and RPBE has no dispersion, which can give a molecule a false barrier to landing. The model has only the film's own surface and buries free carbon only where a quantity says so, so it can miss the decomposition that ends a real window. It assumes that by-products never return, so that an uphill cycle can run, that a dose of Si or B limits itself, and that just one layer of a compound film can react in a cycle, and mixes freely. It also assumes that H and a co-reactant's own species don't crowd the precursor's, though in DFT's layers they do. Many windows rest on that, so a note gives rev-vdW-DF2's value with shared crowding where it differs. Each cycle has its own list of steps, whose choice can change a carbon-bearing precursor's growth hundreds of times, and decide whether there is any. A full layer can jam, since a step's products need their whole size in it, which can give a false lack of growth. Growth can be very sensitive to those sizes: making one residue 7% smaller cut one cycle's a hundredfold, and giving fragments that differ only in H their own sizes, in place of one, moved some onsets by over 200 K, in several functionals alike. Growth counts as the film's where it's near its composition, the precursor doesn't go on depositing with its residues, and no one foreign solid stays favoured, with over one atom a nm² of its foreign elements on the face, through all the doses (in unlimited growth, the precursor's) of the last cycle, or of most of the last ones where they swing. One usually is after some dose, so a real film may be impure. Growth doesn't count as self-limited where a longer dose of the precursor, or of a co-reactant with Al or Zn, was found to raise the deposit steeply, to several layers. All four functionals put every checked deposition from a halide, a carbonyl or RuO4 too far uphill, by about half of its enthalpy's mean size, so a lack of growth, or etching, may be false even where they agree. This model missed our pass mark against published processes (70% of each outcome right, and temperatures within 50 K, better than guessing their median and 75% in order). So did an earlier version, whose cases guided its changes. It ran at its own doses, on flat faces, and is fitted to no case, but wasn't built blind to any. Growth counted, self-limited or not, at any temperature that the paper tried, unless one foreign solid stayed favoured. The figures are rev-vdW-DF2's. Its new cases are too few for a pass. Of 6 processes that grew the metal, it grew it in 3, but all of those are just old cases with one more dose. In 6 that grew an oxide or a nitride, it grew no metal, but nothing else either. For 7 precursors, its temperatures of decomposition were a mean 219 K from the published ones (42% of the absolute temperature; +162 K with its sign), or 120 K (23%; +40 K) if their carbon can become graphite, against 85 K for guessing their median. Many of the published ones are only upper bounds, and one is disputed. On the old cases, which are no test of the changes, it grew the metal in 19 of the 24 that did (RPBE in 4, and rev-vdW-DF2 in 2 if every adsorbate crowds every other), and wrongly in 3 of the 11 that didn't. It was off by 78 K (16%; +58 K) in 18 lowest reported temperatures of growth, against 47 K for guessing, and by 267 K (50%; +255 K) in 8 of decomposition, or 126 K (24%; +37 K) with graphite, against 86 K. Temperatures outside 50 to 650 °C count as those ends, and without graphite 9 of the 15 precursors didn't decompose below 650 °C. Most of the processes that grew the metal burn the ligands of Ru, Rh or Ir, and none confirms the model's growth from a chloride, or of a silicide or an aluminide. The model also missed our pass mark on published processes for Co, Cu, Ni, Pt, W and four nitrides, with no silicide or aluminide among them. They were listed beforehand, but the model was then changed after runs on closely related cycles, and a few weren't calculated. In rev-vdW-DF2 it grew the metal in 13 of 15 that did (7 if every adsorbate crowds every other, and 4 in RPBE), though two of those were only a Cu precursor's own decomposition. The count stayed at 13 until more of nitrogen's steps were added, which made it 14, but that came after these results had been seen, so the gain is no test. It grew the metal in just 2 of 12 more that had been set aside as poorer tests. It grew a conducting nitride in 2 of 10 that did, and only from 450 °C. Of 28 that gave an oxide, another nitride or nothing, it wrongly grew the conductor in 11 (4 with that crowding), and nothing in 14. With O₂ or O₃ as the only co-reactant, all 12 processes of Co, Cu, Ni and W really gave oxides, but it gave the metal in 7. It was off by a mean 122 K (23% of the absolute temperature; +89 K with its sign) in 11 lowest reported temperatures of growth, most of all on the nitrides, against 79 K for guessing their median. In 11 temperatures of decomposition, many only bounds and none on Cu or Ni, it was off by 264 K (51%; +264 K), or 135 K (26%; +84 K) with graphite, against 66 K. Those figures count as 650 °C the 2 that didn't grow below that, and the 7 that didn't decompose (1 with graphite)."], "members": [{"member": "(CH3)2NNH2", "note": "None up to 923 K in rev-vdW-DF2, r²SCAN+rVV10, optB88-vdW and RPBE. WCl4 leaves as fast as its vapour pressure in the model allows at 75 °C in r²SCAN+rVV10. That rate is an upper bound, and the pressure can be several powers of ten off, so any etching, onset or end of growth there is unsure. Up to 400 °C the film is etched as WOCl3 in only some functionals (400 °C in RPBE), so that may be their error."}, {"member": "(CH3)3CNH2", "note": "None up to 923 K in rev-vdW-DF2, r²SCAN+rVV10, optB88-vdW and RPBE. WCl4 leaves as fast as its vapour pressure in the model allows at 75 °C in r²SCAN+rVV10. That rate is an upper bound, and the pressure can be several powers of ten off, so any etching, onset or end of growth there is unsure. Up to 400 °C the film is etched as WOCl3 in only some functionals (400 °C in RPBE), so that may be their error."}, {"member": "Al(CH3)3", "note": "None up to 923 K in rev-vdW-DF2, r²SCAN+rVV10, optB88-vdW and RPBE. With shared crowding, 898 K. WCl4 leaves as fast as its vapour pressure in the model allows at 75 °C in r²SCAN+rVV10. That rate is an upper bound, and the pressure can be several powers of ten off, so any etching, onset or end of growth there is unsure."}, {"member": "AlH3(N(CH3)3)", "note": "None up to 923 K in rev-vdW-DF2, r²SCAN+rVV10, optB88-vdW and RPBE. With shared crowding, 598 K. The cycles already deposit from 323 K in rev-vdW-DF2 (solid Al2O3), and only the favouring of that solid keeps this from counting. How much of it would form wasn't calculated. No calculated solid limits how fast AlHCl2 can leave, so that volatility is assumed. AlCl or WCl4 or WO2Cl2 or WOCl3 leaves as fast as its vapour pressure in the model allows at 50 and 175 to 250 °C in rev-vdW-DF2; 75 to 100 and 275 to 350 °C in r²SCAN+rVV10; 150 to 225 °C in optB88-vdW. That rate is an upper bound, and the pressure can be several powers of ten off, so any etching, onset or end of growth there is unsure. At 50, 150 to 175 and 275 °C in rev-vdW-DF2; 300 °C in r²SCAN+rVV10; 150 to 175 and 275 to 350 °C in optB88-vdW; 150 °C in RPBE the cycles don't settle, but swing, and their mean is given. Such swings need the model's uniform layer, and may not be real. Near or below the simulated amounts of O*, DFT's layers rebuild the face or react, so their saturation is unsure, and a real face may go on reacting."}, {"member": "B2H6", "note": "With shared crowding, 798 K. The cycles already deposit from 348 K in rev-vdW-DF2 (solid WB) and 348 K in optB88-vdW (solid B2O3), and only the favouring of that solid keeps this from counting. How much of it would form wasn't calculated. At 275 °C rev-vdW-DF2 favours solid WCl3 after WOCl4, by 0.14 eV an atom; and B after B2H6, by 2.01 eV an atom. The model keeps such atoms on top, for another dose to remove, so a real film may be less pure, or that solid. WCl4 or WO2Cl2 or WOCl3 leaves as fast as its vapour pressure in the model allows at 125 to 175 °C in rev-vdW-DF2; 75 to 100 °C in r²SCAN+rVV10; 75 to 100 and 150 to 200 °C in optB88-vdW. That rate is an upper bound, and the pressure can be several powers of ten off, so any etching, onset or end of growth there is unsure.", "rev-vdW-DF2": 398.0, "r²SCAN+rVV10": 698.0, "optB88-vdW": 373.0, "RPBE": 523.0}, {"member": "CH3CH(CH3)OH", "note": "None up to 923 K in rev-vdW-DF2, r²SCAN+rVV10, optB88-vdW and RPBE. WCl4 leaves as fast as its vapour pressure in the model allows at 75 °C in r²SCAN+rVV10. That rate is an upper bound, and the pressure can be several powers of ten off, so any etching, onset or end of growth there is unsure. Up to 400 °C the film is etched as WOCl3 in only some functionals (400 °C in RPBE), so that may be their error."}, {"member": "CH3CH2I and then H2", "note": "None up to 923 K in rev-vdW-DF2 and r²SCAN+rVV10. With shared crowding, 648 K. The cycles already deposit from 648 K in rev-vdW-DF2 (solid WC) and 648 K in optB88-vdW (solid WC), and only the favouring of that solid keeps this from counting. How much of it would form wasn't calculated. WCl4 leaves as fast as its vapour pressure in the model allows at 75 °C in r²SCAN+rVV10. That rate is an upper bound, and the pressure can be several powers of ten off, so any etching, onset or end of growth there is unsure. Up to 400 °C the film is etched as WOCl3 in only some functionals (400 °C in RPBE), so that may be their error. Up to 400 °C the film is etched as WCl4 in only some functionals (375 °C in RPBE), so that may be their error.", "optB88-vdW": 698.0, "RPBE": 623.0}, {"member": "CH3CH2OH", "note": "None up to 923 K in rev-vdW-DF2, r²SCAN+rVV10, optB88-vdW and RPBE. WCl4 leaves as fast as its vapour pressure in the model allows at 75 °C in r²SCAN+rVV10. That rate is an upper bound, and the pressure can be several powers of ten off, so any etching, onset or end of growth there is unsure. Up to 400 °C the film is etched as WOCl3 in only some functionals (400 °C in RPBE), so that may be their error."}, {"member": "CH3OH", "note": "None up to 923 K in rev-vdW-DF2, r²SCAN+rVV10, optB88-vdW and RPBE. WCl4 leaves as fast as its vapour pressure in the model allows at 75 °C in r²SCAN+rVV10. That rate is an upper bound, and the pressure can be several powers of ten off, so any etching, onset or end of growth there is unsure. Up to 400 °C the film is etched as WOCl3 in only some functionals (400 °C in RPBE), so that may be their error."}, {"member": "CO", "note": "None up to 923 K in rev-vdW-DF2, optB88-vdW and RPBE. The cycles already deposit from 848 K in rev-vdW-DF2 (solid C), and only the favouring of that solid keeps this from counting. How much of it would form wasn't calculated. WCl4 leaves as fast as its vapour pressure in the model allows at 75 °C in r²SCAN+rVV10. That rate is an upper bound, and the pressure can be several powers of ten off, so any etching, onset or end of growth there is unsure.", "r²SCAN+rVV10": 898.0}, {"member": "H2", "note": "None up to 923 K in r²SCAN+rVV10. With shared crowding, 648 K. At 375 °C rev-vdW-DF2 favours solid WCl3 after WOCl4, by 0.08 eV an atom. The model keeps such atoms on top, for another dose to remove, so a real film may be less pure, or that solid. Its outcome depends on steps whose tops weren't found. WCl4 leaves as fast as its vapour pressure in the model allows at 75 °C in r²SCAN+rVV10. That rate is an upper bound, and the pressure can be several powers of ten off, so any etching, onset or end of growth there is unsure.", "rev-vdW-DF2": 623.0, "optB88-vdW": 648.0, "RPBE": 623.0}, {"member": "H2O", "note": "None up to 923 K in rev-vdW-DF2, r²SCAN+rVV10, optB88-vdW and RPBE. WCl4 leaves as fast as its vapour pressure in the model allows at 75 °C in r²SCAN+rVV10. That rate is an upper bound, and the pressure can be several powers of ten off, so any etching, onset or end of growth there is unsure. Up to 400 °C the film is etched as WO2Cl2 in only some functionals (350 to 375 °C in RPBE), so that may be their error. Near or below the simulated amounts of O*, DFT's layers rebuild the face or react, so their saturation is unsure, and a real face may go on reacting."}, {"member": "HCHO", "note": "None up to 923 K in rev-vdW-DF2, r²SCAN+rVV10, optB88-vdW and RPBE. WCl4 leaves as fast as its vapour pressure in the model allows at 75 °C in r²SCAN+rVV10. That rate is an upper bound, and the pressure can be several powers of ten off, so any etching, onset or end of growth there is unsure. Near or below the simulated amounts of O*, DFT's layers rebuild the face or react, so their saturation is unsure, and a real face may go on reacting."}, {"member": "HCOOH", "note": "None up to 923 K in rev-vdW-DF2, r²SCAN+rVV10, optB88-vdW and RPBE. WCl4 leaves as fast as its vapour pressure in the model allows at 75 to 100 °C in r²SCAN+rVV10. That rate is an upper bound, and the pressure can be several powers of ten off, so any etching, onset or end of growth there is unsure. Up to 400 °C the film is etched as WO2Cl2 in only some functionals (350 °C in RPBE), so that may be their error. Near or below the simulated amounts of O*, DFT's layers rebuild the face or react, so their saturation is unsure, and a real face may go on reacting."}, {"member": "HI and then H2", "note": "None up to 923 K in r²SCAN+rVV10. With shared crowding, 373 K. At 300 °C rev-vdW-DF2 favours solid WCl3 after WOCl4, by 0.13 eV an atom. The model keeps such atoms on top, for another dose to remove, so a real film may be less pure, or that solid. WCl4 or WO2I2 (which is assumed to be as volatile as WO2Cl2) or WOCl3 leaves as fast as its vapour pressure in the model allows at 125 to 150 °C in rev-vdW-DF2; 75 °C in r²SCAN+rVV10; 75 and 150 to 175 °C in optB88-vdW. That rate is an upper bound, and the pressure can be several powers of ten off, so any etching, onset or end of growth there is unsure. At 75 °C in rev-vdW-DF2 the face grows under a layer of WI3*, whose volatility is assumed and whose size is rough, so that growth may be false.", "rev-vdW-DF2": 348.0, "optB88-vdW": 373.0, "RPBE": 598.0}, {"member": "N2H4", "note": "None up to 923 K in r²SCAN+rVV10 and RPBE. With shared crowding, 698 K. At 450 °C rev-vdW-DF2 favours solid WCl3 after WOCl4, by 0.04 eV an atom; and W2N after N2H4, by 0.03 eV an atom. The model keeps such atoms on top, for another dose to remove, so a real film may be less pure, or that solid. WCl4 leaves as fast as its vapour pressure in the model allows at 75 °C in r²SCAN+rVV10. That rate is an upper bound, and the pressure can be several powers of ten off, so any etching, onset or end of growth there is unsure. Up to 400 °C the film is etched as WOCl3 in only some functionals (400 °C in RPBE), so that may be their error. Near or below the simulated amounts of NH* and N*, DFT's layers rebuild the face or react, so their saturation is unsure, and a real face may go on reacting.", "rev-vdW-DF2": 723.0, "optB88-vdW": 723.0}, {"member": "NH3", "note": "None up to 923 K in r²SCAN+rVV10 and RPBE. With shared crowding, 698 K. At 450 °C rev-vdW-DF2 favours solid WCl3 after WOCl4, by 0.04 eV an atom. The model keeps such atoms on top, for another dose to remove, so a real film may be less pure, or that solid. WCl4 leaves as fast as its vapour pressure in the model allows at 75 °C in r²SCAN+rVV10. That rate is an upper bound, and the pressure can be several powers of ten off, so any etching, onset or end of growth there is unsure. Up to 400 °C the film is etched as WOCl3 in only some functionals (400 °C in RPBE), so that may be their error. Near or below the simulated amounts of NH* and N*, DFT's layers rebuild the face or react, so their saturation is unsure, and a real face may go on reacting.", "rev-vdW-DF2": 723.0, "optB88-vdW": 773.0}, {"member": "NH3 and then H2", "note": "None up to 923 K in r²SCAN+rVV10 and RPBE. With shared crowding, 648 K. At 375 °C rev-vdW-DF2 favours solid WCl3 after WOCl4, by 0.08 eV an atom; and W2N after NH3, by 0.04 eV an atom. The model keeps such atoms on top, for another dose to remove, so a real film may be less pure, or that solid. Its outcome depends on steps whose tops weren't found. WCl4 leaves as fast as its vapour pressure in the model allows at 75 °C in r²SCAN+rVV10. That rate is an upper bound, and the pressure can be several powers of ten off, so any etching, onset or end of growth there is unsure. Near or below the simulated amounts of NH* and N*, DFT's layers rebuild the face or react, so their saturation is unsure, and a real face may go on reacting.", "rev-vdW-DF2": 623.0, "optB88-vdW": 648.0}, {"member": "O2", "note": "None up to 923 K in rev-vdW-DF2, r²SCAN+rVV10, optB88-vdW and RPBE. WCl4 leaves as fast as its vapour pressure in the model allows at 75 °C in r²SCAN+rVV10. That rate is an upper bound, and the pressure can be several powers of ten off, so any etching, onset or end of growth there is unsure. Near or below the simulated amounts of O*, DFT's layers rebuild the face or react, so their saturation is unsure, and a real face may go on reacting."}, {"member": "O2 and then CH3OH", "note": "None up to 923 K in rev-vdW-DF2, r²SCAN+rVV10, optB88-vdW and RPBE. WCl4 leaves as fast as its vapour pressure in the model allows at 75 °C in r²SCAN+rVV10. That rate is an upper bound, and the pressure can be several powers of ten off, so any etching, onset or end of growth there is unsure. Near or below the simulated amounts of O*, DFT's layers rebuild the face or react, so their saturation is unsure, and a real face may go on reacting."}, {"member": "O2 and then H2", "note": "None up to 923 K in rev-vdW-DF2, r²SCAN+rVV10, optB88-vdW and RPBE. WCl4 leaves as fast as its vapour pressure in the model allows at 75 °C in r²SCAN+rVV10. That rate is an upper bound, and the pressure can be several powers of ten off, so any etching, onset or end of growth there is unsure. Near or below the simulated amounts of O*, DFT's layers rebuild the face or react, so their saturation is unsure, and a real face may go on reacting."}, {"member": "O2 and then NH3", "note": "None up to 923 K in rev-vdW-DF2, r²SCAN+rVV10, optB88-vdW and RPBE. WCl4 leaves as fast as its vapour pressure in the model allows at 75 °C in r²SCAN+rVV10. That rate is an upper bound, and the pressure can be several powers of ten off, so any etching, onset or end of growth there is unsure. Near or below the simulated amounts of NH*, N* and O*, DFT's layers rebuild the face or react, so their saturation is unsure, and a real face may go on reacting."}, {"member": "Si2H6", "note": "None up to 923 K in r²SCAN+rVV10. With shared crowding, 848 K. At 350 °C rev-vdW-DF2 favours solid WCl3 after WOCl4, by 0.09 eV an atom; and WSi2 after Si2H6, by 0.56 eV an atom. The model keeps such atoms on top, for another dose to remove, so a real film may be less pure, or that solid. SiO or WCl4 or WOCl3 leaves as fast as its vapour pressure in the model allows at 125 to 150 and 550 to 650 °C in rev-vdW-DF2; 75 °C in r²SCAN+rVV10; 175 to 200 and 550 to 650 °C in optB88-vdW; 425 to 450 °C in RPBE. That rate is an upper bound, and the pressure can be several powers of ten off, so any etching, onset or end of growth there is unsure. ", "rev-vdW-DF2": 398.0, "optB88-vdW": 398.0, "RPBE": 623.0}, {"member": "SiH(CH3)3", "note": "None up to 923 K in rev-vdW-DF2, optB88-vdW and RPBE. WCl4 leaves as fast as its vapour pressure in the model allows at 75 °C in r²SCAN+rVV10. That rate is an upper bound, and the pressure can be several powers of ten off, so any etching, onset or end of growth there is unsure.", "r²SCAN+rVV10": 898.0}, {"member": "SiH4", "note": "None up to 923 K in r²SCAN+rVV10. With shared crowding, 873 K. The cycles already deposit from 373 K in rev-vdW-DF2 (solid WSi2) and 373 K in optB88-vdW (solid WSi2), and only the favouring of that solid keeps this from counting. How much of it would form wasn't calculated. At 325 °C rev-vdW-DF2 favours solid WCl3 after WOCl4, by 0.11 eV an atom; and WSi2 after SiH4, by 0.73 eV an atom. The model keeps such atoms on top, for another dose to remove, so a real film may be less pure, or that solid. SiO or WCl4 or WO2Cl2 or WOCl3 leaves as fast as its vapour pressure in the model allows at 125 to 175 and 600 to 650 °C in rev-vdW-DF2; 75 °C in r²SCAN+rVV10; 75, 175 to 200 and 550 to 650 °C in optB88-vdW. That rate is an upper bound, and the pressure can be several powers of ten off, so any etching, onset or end of growth there is unsure.", "rev-vdW-DF2": 423.0, "optB88-vdW": 398.0, "RPBE": 623.0}, {"member": "Zn(C2H5)2", "note": "None up to 923 K in rev-vdW-DF2, r²SCAN+rVV10, optB88-vdW and RPBE. WCl4 leaves as fast as its vapour pressure in the model allows at 75 °C in r²SCAN+rVV10. That rate is an upper bound, and the pressure can be several powers of ten off, so any etching, onset or end of growth there is unsure."}, {"member": "chd", "note": "None up to 923 K in rev-vdW-DF2, r²SCAN+rVV10, optB88-vdW and RPBE. WCl4 leaves as fast as its vapour pressure in the model allows at 75 °C in r²SCAN+rVV10. That rate is an upper bound, and the pressure can be several powers of ten off, so any etching, onset or end of growth there is unsure. Up to 400 °C the film is etched as WOCl3 in only some functionals (400 °C in RPBE), so that may be their error."}], "agreement": {"margin": 25.0, "all methods but RPBE": {"on_each_member's_sign": {"agree": 8, "disagree": 0}, "on_each_pair's_order": {"agree": 20, "disagree": 0, "too_close_to_tell": 8}}, "all methods": {"on_each_member's_sign": {"agree": 9, "disagree": 0}, "on_each_pair's_order": {"agree": 18, "disagree": 1, "too_close_to_tell": 14}}, "rev-vdW-DF2 against optB88-vdW": {"on_each_member's_sign": {"agree": 8, "disagree": 0}, "on_each_pair's_order": {"agree": 20, "disagree": 0, "too_close_to_tell": 8}, "mean_difference": -9.38, "mean_absolute_difference_as_percent_of_the_mean_size": 4.0, "mean_absolute_difference_in_changes_between_members_as_percent_of_their_mean_size": 15.8}, "RPBE against optB88-vdW": {"on_each_member's_sign": {"agree": 6, "disagree": 0}, "on_each_pair's_order": {"agree": 2, "disagree": 0, "too_close_to_tell": 13}, "mean_difference": 121.0, "mean_absolute_difference_as_percent_of_the_mean_size": 32.0, "mean_absolute_difference_in_changes_between_members_as_percent_of_their_mean_size": 94.9}}}, {"quantity": "the width of the film's window of self-limited growth up to 400 °C, in K (25 for each temperature in it)", "methods_and_checks": ["Our own mean-field simulations of thermal ALD on one face of the film, every 25 °C from 50 to 650 °C, with rate constants from plane-wave DFT: rev-vdW-DF2's structures and vibrations, and each functional's single points. Doses are 10 Pa of the precursor for 2 s and 100 Pa of each co-reactant for 10 s. optB88-vdW is close kin to rev-vdW-DF2, and RPBE has no dispersion, which can give a molecule a false barrier to landing. The model has only the film's own surface and buries free carbon only where a quantity says so, so it can miss the decomposition that ends a real window. It assumes that by-products never return, so that an uphill cycle can run, that a dose of Si or B limits itself, and that just one layer of a compound film can react in a cycle, and mixes freely. It also assumes that H and a co-reactant's own species don't crowd the precursor's, though in DFT's layers they do. Many windows rest on that, so a note gives rev-vdW-DF2's value with shared crowding where it differs. Each cycle has its own list of steps, whose choice can change a carbon-bearing precursor's growth hundreds of times, and decide whether there is any. A full layer can jam, since a step's products need their whole size in it, which can give a false lack of growth. Growth can be very sensitive to those sizes: making one residue 7% smaller cut one cycle's a hundredfold, and giving fragments that differ only in H their own sizes, in place of one, moved some onsets by over 200 K, in several functionals alike. Growth counts as the film's where it's near its composition, the precursor doesn't go on depositing with its residues, and no one foreign solid stays favoured, with over one atom a nm² of its foreign elements on the face, through all the doses (in unlimited growth, the precursor's) of the last cycle, or of most of the last ones where they swing. One usually is after some dose, so a real film may be impure. Growth doesn't count as self-limited where a longer dose of the precursor, or of a co-reactant with Al or Zn, was found to raise the deposit steeply, to several layers. All four functionals put every checked deposition from a halide, a carbonyl or RuO4 too far uphill, by about half of its enthalpy's mean size, so a lack of growth, or etching, may be false even where they agree. This model missed our pass mark against published processes (70% of each outcome right, and temperatures within 50 K, better than guessing their median and 75% in order). So did an earlier version, whose cases guided its changes. It ran at its own doses, on flat faces, and is fitted to no case, but wasn't built blind to any. Growth counted, self-limited or not, at any temperature that the paper tried, unless one foreign solid stayed favoured. The figures are rev-vdW-DF2's. Its new cases are too few for a pass. Of 6 processes that grew the metal, it grew it in 3, but all of those are just old cases with one more dose. In 6 that grew an oxide or a nitride, it grew no metal, but nothing else either. For 7 precursors, its temperatures of decomposition were a mean 219 K from the published ones (42% of the absolute temperature; +162 K with its sign), or 120 K (23%; +40 K) if their carbon can become graphite, against 85 K for guessing their median. Many of the published ones are only upper bounds, and one is disputed. On the old cases, which are no test of the changes, it grew the metal in 19 of the 24 that did (RPBE in 4, and rev-vdW-DF2 in 2 if every adsorbate crowds every other), and wrongly in 3 of the 11 that didn't. It was off by 78 K (16%; +58 K) in 18 lowest reported temperatures of growth, against 47 K for guessing, and by 267 K (50%; +255 K) in 8 of decomposition, or 126 K (24%; +37 K) with graphite, against 86 K. Temperatures outside 50 to 650 °C count as those ends, and without graphite 9 of the 15 precursors didn't decompose below 650 °C. Most of the processes that grew the metal burn the ligands of Ru, Rh or Ir, and none confirms the model's growth from a chloride, or of a silicide or an aluminide. The model also missed our pass mark on published processes for Co, Cu, Ni, Pt, W and four nitrides, with no silicide or aluminide among them. They were listed beforehand, but the model was then changed after runs on closely related cycles, and a few weren't calculated. In rev-vdW-DF2 it grew the metal in 13 of 15 that did (7 if every adsorbate crowds every other, and 4 in RPBE), though two of those were only a Cu precursor's own decomposition. The count stayed at 13 until more of nitrogen's steps were added, which made it 14, but that came after these results had been seen, so the gain is no test. It grew the metal in just 2 of 12 more that had been set aside as poorer tests. It grew a conducting nitride in 2 of 10 that did, and only from 450 °C. Of 28 that gave an oxide, another nitride or nothing, it wrongly grew the conductor in 11 (4 with that crowding), and nothing in 14. With O₂ or O₃ as the only co-reactant, all 12 processes of Co, Cu, Ni and W really gave oxides, but it gave the metal in 7. It was off by a mean 122 K (23% of the absolute temperature; +89 K with its sign) in 11 lowest reported temperatures of growth, most of all on the nitrides, against 79 K for guessing their median. In 11 temperatures of decomposition, many only bounds and none on Cu or Ni, it was off by 264 K (51%; +264 K), or 135 K (26%; +84 K) with graphite, against 66 K. Those figures count as 650 °C the 2 that didn't grow below that, and the 7 that didn't decompose (1 with graphite)."], "members": [{"member": "(CH3)2NNH2", "note": "WCl4 leaves as fast as its vapour pressure in the model allows at 75 °C in r²SCAN+rVV10. That rate is an upper bound, and the pressure can be several powers of ten off, so any etching, onset or end of growth there is unsure. Up to 400 °C the film is etched as WOCl3 in only some functionals (400 °C in RPBE), so that may be their error.", "rev-vdW-DF2": 0.0, "r²SCAN+rVV10": 0.0, "optB88-vdW": 0.0, "RPBE": 0.0}, {"member": "(CH3)3CNH2", "note": "WCl4 leaves as fast as its vapour pressure in the model allows at 75 °C in r²SCAN+rVV10. That rate is an upper bound, and the pressure can be several powers of ten off, so any etching, onset or end of growth there is unsure. Up to 400 °C the film is etched as WOCl3 in only some functionals (400 °C in RPBE), so that may be their error.", "rev-vdW-DF2": 0.0, "r²SCAN+rVV10": 0.0, "optB88-vdW": 0.0, "RPBE": 0.0}, {"member": "Al(CH3)3", "note": "WCl4 leaves as fast as its vapour pressure in the model allows at 75 °C in r²SCAN+rVV10. That rate is an upper bound, and the pressure can be several powers of ten off, so any etching, onset or end of growth there is unsure.", "rev-vdW-DF2": 0.0, "r²SCAN+rVV10": 0.0, "optB88-vdW": 0.0, "RPBE": 0.0}, {"member": "AlH3(N(CH3)3)", "note": "With shared crowding, 100 K. No calculated solid limits how fast AlHCl2 can leave, so that volatility is assumed. AlCl or WCl4 or WO2Cl2 or WOCl3 leaves as fast as its vapour pressure in the model allows at 50 and 175 to 250 °C in rev-vdW-DF2; 75 to 100 and 275 to 350 °C in r²SCAN+rVV10; 150 to 225 °C in optB88-vdW. That rate is an upper bound, and the pressure can be several powers of ten off, so any etching, onset or end of growth there is unsure. At 50, 150 to 175 and 275 °C in rev-vdW-DF2; 300 °C in r²SCAN+rVV10; 150 to 175 and 275 to 350 °C in optB88-vdW; 150 °C in RPBE the cycles don't settle, but swing, and their mean is given. Such swings need the model's uniform layer, and may not be real. Near or below the simulated amounts of O*, DFT's layers rebuild the face or react, so their saturation is unsure, and a real face may go on reacting.", "rev-vdW-DF2": 0.0, "r²SCAN+rVV10": 0.0, "optB88-vdW": 0.0, "RPBE": 0.0}, {"member": "B2H6", "note": "With shared crowding, 0 K. At 275 °C rev-vdW-DF2 favours solid WCl3 after WOCl4, by 0.14 eV an atom; and B after B2H6, by 2.01 eV an atom. The model keeps such atoms on top, for another dose to remove, so a real film may be less pure, or that solid. WCl4 or WO2Cl2 or WOCl3 leaves as fast as its vapour pressure in the model allows at 125 to 175 °C in rev-vdW-DF2; 75 to 100 °C in r²SCAN+rVV10; 75 to 100 and 150 to 200 °C in optB88-vdW. That rate is an upper bound, and the pressure can be several powers of ten off, so any etching, onset or end of growth there is unsure.", "rev-vdW-DF2": 300.0, "r²SCAN+rVV10": 0.0, "optB88-vdW": 325.0, "RPBE": 175.0}, {"member": "CH3CH(CH3)OH", "note": "WCl4 leaves as fast as its vapour pressure in the model allows at 75 °C in r²SCAN+rVV10. That rate is an upper bound, and the pressure can be several powers of ten off, so any etching, onset or end of growth there is unsure. Up to 400 °C the film is etched as WOCl3 in only some functionals (400 °C in RPBE), so that may be their error.", "rev-vdW-DF2": 0.0, "r²SCAN+rVV10": 0.0, "optB88-vdW": 0.0, "RPBE": 0.0}, {"member": "CH3CH2I and then H2", "note": "With shared crowding, 50 K. WCl4 leaves as fast as its vapour pressure in the model allows at 75 °C in r²SCAN+rVV10. That rate is an upper bound, and the pressure can be several powers of ten off, so any etching, onset or end of growth there is unsure. Up to 400 °C the film is etched as WOCl3 in only some functionals (400 °C in RPBE), so that may be their error. Up to 400 °C the film is etched as WCl4 in only some functionals (375 °C in RPBE), so that may be their error.", "rev-vdW-DF2": 0.0, "r²SCAN+rVV10": 0.0, "optB88-vdW": 0.0, "RPBE": 25.0}, {"member": "CH3CH2OH", "note": "WCl4 leaves as fast as its vapour pressure in the model allows at 75 °C in r²SCAN+rVV10. That rate is an upper bound, and the pressure can be several powers of ten off, so any etching, onset or end of growth there is unsure. Up to 400 °C the film is etched as WOCl3 in only some functionals (400 °C in RPBE), so that may be their error.", "rev-vdW-DF2": 0.0, "r²SCAN+rVV10": 0.0, "optB88-vdW": 0.0, "RPBE": 0.0}, {"member": "CH3OH", "note": "WCl4 leaves as fast as its vapour pressure in the model allows at 75 °C in r²SCAN+rVV10. That rate is an upper bound, and the pressure can be several powers of ten off, so any etching, onset or end of growth there is unsure. Up to 400 °C the film is etched as WOCl3 in only some functionals (400 °C in RPBE), so that may be their error.", "rev-vdW-DF2": 0.0, "r²SCAN+rVV10": 0.0, "optB88-vdW": 0.0, "RPBE": 0.0}, {"member": "CO", "note": "WCl4 leaves as fast as its vapour pressure in the model allows at 75 °C in r²SCAN+rVV10. That rate is an upper bound, and the pressure can be several powers of ten off, so any etching, onset or end of growth there is unsure.", "rev-vdW-DF2": 0.0, "r²SCAN+rVV10": 0.0, "optB88-vdW": 0.0, "RPBE": 0.0}, {"member": "H2", "note": "With shared crowding, 50 K. At 375 °C rev-vdW-DF2 favours solid WCl3 after WOCl4, by 0.08 eV an atom. The model keeps such atoms on top, for another dose to remove, so a real film may be less pure, or that solid. Its outcome depends on steps whose tops weren't found. WCl4 leaves as fast as its vapour pressure in the model allows at 75 °C in r²SCAN+rVV10. That rate is an upper bound, and the pressure can be several powers of ten off, so any etching, onset or end of growth there is unsure.", "rev-vdW-DF2": 75.0, "r²SCAN+rVV10": 0.0, "optB88-vdW": 50.0, "RPBE": 50.0}, {"member": "H2O", "note": "WCl4 leaves as fast as its vapour pressure in the model allows at 75 °C in r²SCAN+rVV10. That rate is an upper bound, and the pressure can be several powers of ten off, so any etching, onset or end of growth there is unsure. Up to 400 °C the film is etched as WO2Cl2 in only some functionals (350 to 375 °C in RPBE), so that may be their error. Near or below the simulated amounts of O*, DFT's layers rebuild the face or react, so their saturation is unsure, and a real face may go on reacting.", "rev-vdW-DF2": 0.0, "r²SCAN+rVV10": 0.0, "optB88-vdW": 0.0, "RPBE": 0.0}, {"member": "HCHO", "note": "WCl4 leaves as fast as its vapour pressure in the model allows at 75 °C in r²SCAN+rVV10. That rate is an upper bound, and the pressure can be several powers of ten off, so any etching, onset or end of growth there is unsure. Near or below the simulated amounts of O*, DFT's layers rebuild the face or react, so their saturation is unsure, and a real face may go on reacting.", "rev-vdW-DF2": 0.0, "r²SCAN+rVV10": 0.0, "optB88-vdW": 0.0, "RPBE": 0.0}, {"member": "HCOOH", "note": "WCl4 leaves as fast as its vapour pressure in the model allows at 75 to 100 °C in r²SCAN+rVV10. That rate is an upper bound, and the pressure can be several powers of ten off, so any etching, onset or end of growth there is unsure. Up to 400 °C the film is etched as WO2Cl2 in only some functionals (350 °C in RPBE), so that may be their error. Near or below the simulated amounts of O*, DFT's layers rebuild the face or react, so their saturation is unsure, and a real face may go on reacting.", "rev-vdW-DF2": 0.0, "r²SCAN+rVV10": 0.0, "optB88-vdW": 0.0, "RPBE": 0.0}, {"member": "HI and then H2", "note": "With shared crowding, 50 K. At 300 °C rev-vdW-DF2 favours solid WCl3 after WOCl4, by 0.13 eV an atom. The model keeps such atoms on top, for another dose to remove, so a real film may be less pure, or that solid. WCl4 or WO2I2 (which is assumed to be as volatile as WO2Cl2) or WOCl3 leaves as fast as its vapour pressure in the model allows at 125 to 150 °C in rev-vdW-DF2; 75 °C in r²SCAN+rVV10; 75 and 150 to 175 °C in optB88-vdW. That rate is an upper bound, and the pressure can be several powers of ten off, so any etching, onset or end of growth there is unsure. At 75 °C in rev-vdW-DF2 the face grows under a layer of WI3*, whose volatility is assumed and whose size is rough, so that growth may be false.", "rev-vdW-DF2": 225.0, "r²SCAN+rVV10": 0.0, "optB88-vdW": 225.0, "RPBE": 75.0}, {"member": "N2H4", "note": "WCl4 leaves as fast as its vapour pressure in the model allows at 75 °C in r²SCAN+rVV10. That rate is an upper bound, and the pressure can be several powers of ten off, so any etching, onset or end of growth there is unsure. Up to 400 °C the film is etched as WOCl3 in only some functionals (400 °C in RPBE), so that may be their error. Near or below the simulated amounts of NH* and N*, DFT's layers rebuild the face or react, so their saturation is unsure, and a real face may go on reacting.", "rev-vdW-DF2": 0.0, "r²SCAN+rVV10": 0.0, "optB88-vdW": 0.0, "RPBE": 0.0}, {"member": "NH3", "note": "WCl4 leaves as fast as its vapour pressure in the model allows at 75 °C in r²SCAN+rVV10. That rate is an upper bound, and the pressure can be several powers of ten off, so any etching, onset or end of growth there is unsure. Up to 400 °C the film is etched as WOCl3 in only some functionals (400 °C in RPBE), so that may be their error. Near or below the simulated amounts of NH* and N*, DFT's layers rebuild the face or react, so their saturation is unsure, and a real face may go on reacting.", "rev-vdW-DF2": 0.0, "r²SCAN+rVV10": 0.0, "optB88-vdW": 0.0, "RPBE": 0.0}, {"member": "NH3 and then H2", "note": "With shared crowding, 50 K. At 375 °C rev-vdW-DF2 favours solid WCl3 after WOCl4, by 0.08 eV an atom; and W2N after NH3, by 0.04 eV an atom. The model keeps such atoms on top, for another dose to remove, so a real film may be less pure, or that solid. Its outcome depends on steps whose tops weren't found. WCl4 leaves as fast as its vapour pressure in the model allows at 75 °C in r²SCAN+rVV10. That rate is an upper bound, and the pressure can be several powers of ten off, so any etching, onset or end of growth there is unsure. Near or below the simulated amounts of NH* and N*, DFT's layers rebuild the face or react, so their saturation is unsure, and a real face may go on reacting.", "rev-vdW-DF2": 75.0, "r²SCAN+rVV10": 0.0, "optB88-vdW": 50.0, "RPBE": 0.0}, {"member": "O2", "note": "WCl4 leaves as fast as its vapour pressure in the model allows at 75 °C in r²SCAN+rVV10. That rate is an upper bound, and the pressure can be several powers of ten off, so any etching, onset or end of growth there is unsure. Near or below the simulated amounts of O*, DFT's layers rebuild the face or react, so their saturation is unsure, and a real face may go on reacting.", "rev-vdW-DF2": 0.0, "r²SCAN+rVV10": 0.0, "optB88-vdW": 0.0, "RPBE": 0.0}, {"member": "O2 and then CH3OH", "note": "WCl4 leaves as fast as its vapour pressure in the model allows at 75 °C in r²SCAN+rVV10. That rate is an upper bound, and the pressure can be several powers of ten off, so any etching, onset or end of growth there is unsure. Near or below the simulated amounts of O*, DFT's layers rebuild the face or react, so their saturation is unsure, and a real face may go on reacting.", "rev-vdW-DF2": 0.0, "r²SCAN+rVV10": 0.0, "optB88-vdW": 0.0, "RPBE": 0.0}, {"member": "O2 and then H2", "note": "WCl4 leaves as fast as its vapour pressure in the model allows at 75 °C in r²SCAN+rVV10. That rate is an upper bound, and the pressure can be several powers of ten off, so any etching, onset or end of growth there is unsure. Near or below the simulated amounts of O*, DFT's layers rebuild the face or react, so their saturation is unsure, and a real face may go on reacting.", "rev-vdW-DF2": 0.0, "r²SCAN+rVV10": 0.0, "optB88-vdW": 0.0, "RPBE": 0.0}, {"member": "O2 and then NH3", "note": "WCl4 leaves as fast as its vapour pressure in the model allows at 75 °C in r²SCAN+rVV10. That rate is an upper bound, and the pressure can be several powers of ten off, so any etching, onset or end of growth there is unsure. Near or below the simulated amounts of NH*, N* and O*, DFT's layers rebuild the face or react, so their saturation is unsure, and a real face may go on reacting.", "rev-vdW-DF2": 0.0, "r²SCAN+rVV10": 0.0, "optB88-vdW": 0.0, "RPBE": 0.0}, {"member": "Si2H6", "note": "With shared crowding, 0 K. At 350 °C rev-vdW-DF2 favours solid WCl3 after WOCl4, by 0.09 eV an atom; and WSi2 after Si2H6, by 0.56 eV an atom. The model keeps such atoms on top, for another dose to remove, so a real film may be less pure, or that solid. SiO or WCl4 or WOCl3 leaves as fast as its vapour pressure in the model allows at 125 to 150 and 550 to 650 °C in rev-vdW-DF2; 75 °C in r²SCAN+rVV10; 175 to 200 and 550 to 650 °C in optB88-vdW; 425 to 450 °C in RPBE. That rate is an upper bound, and the pressure can be several powers of ten off, so any etching, onset or end of growth there is unsure. ", "rev-vdW-DF2": 150.0, "r²SCAN+rVV10": 0.0, "optB88-vdW": 250.0, "RPBE": 75.0}, {"member": "SiH(CH3)3", "note": "WCl4 leaves as fast as its vapour pressure in the model allows at 75 °C in r²SCAN+rVV10. That rate is an upper bound, and the pressure can be several powers of ten off, so any etching, onset or end of growth there is unsure.", "rev-vdW-DF2": 0.0, "r²SCAN+rVV10": 0.0, "optB88-vdW": 0.0, "RPBE": 0.0}, {"member": "SiH4", "note": "With shared crowding, 0 K. At 325 °C rev-vdW-DF2 favours solid WCl3 after WOCl4, by 0.11 eV an atom; and WSi2 after SiH4, by 0.73 eV an atom. The model keeps such atoms on top, for another dose to remove, so a real film may be less pure, or that solid. SiO or WCl4 or WO2Cl2 or WOCl3 leaves as fast as its vapour pressure in the model allows at 125 to 175 and 600 to 650 °C in rev-vdW-DF2; 75 °C in r²SCAN+rVV10; 75, 175 to 200 and 550 to 650 °C in optB88-vdW. That rate is an upper bound, and the pressure can be several powers of ten off, so any etching, onset or end of growth there is unsure.", "rev-vdW-DF2": 175.0, "r²SCAN+rVV10": 0.0, "optB88-vdW": 250.0, "RPBE": 75.0}, {"member": "Zn(C2H5)2", "note": "WCl4 leaves as fast as its vapour pressure in the model allows at 75 °C in r²SCAN+rVV10. That rate is an upper bound, and the pressure can be several powers of ten off, so any etching, onset or end of growth there is unsure.", "rev-vdW-DF2": 0.0, "r²SCAN+rVV10": 0.0, "optB88-vdW": 0.0, "RPBE": 0.0}, {"member": "chd", "note": "WCl4 leaves as fast as its vapour pressure in the model allows at 75 °C in r²SCAN+rVV10. That rate is an upper bound, and the pressure can be several powers of ten off, so any etching, onset or end of growth there is unsure. Up to 400 °C the film is etched as WOCl3 in only some functionals (400 °C in RPBE), so that may be their error.", "rev-vdW-DF2": 0.0, "r²SCAN+rVV10": 0.0, "optB88-vdW": 0.0, "RPBE": 0.0}], "agreement": {"margin": 25.0, "all methods but RPBE": {"on_each_member's_sign": {"agree": 0, "disagree": 0, "too_close_to_tell": 27}, "on_each_pair's_order": {"agree": 0, "disagree": 0, "too_close_to_tell": 351}}, "all methods": {"on_each_member's_sign": {"agree": 0, "disagree": 0, "too_close_to_tell": 27}, "on_each_pair's_order": {"agree": 0, "disagree": 0, "too_close_to_tell": 351}}, "r²SCAN+rVV10 against rev-vdW-DF2": {"on_each_member's_sign": {"agree": 0, "disagree": 0, "too_close_to_tell": 27}, "on_each_pair's_order": {"agree": 0, "disagree": 0, "too_close_to_tell": 351}, "mean_difference": -37.0, "mean_absolute_difference_as_percent_of_the_mean_size": 100.0, "mean_absolute_difference_in_changes_between_members_as_percent_of_their_mean_size": 100.0}, "optB88-vdW against rev-vdW-DF2": {"on_each_member's_sign": {"agree": 6, "disagree": 0, "too_close_to_tell": 21}, "on_each_pair's_order": {"agree": 137, "disagree": 0, "too_close_to_tell": 214}, "mean_difference": 5.56, "mean_absolute_difference_as_percent_of_the_mean_size": 25.0, "mean_absolute_difference_in_changes_between_members_as_percent_of_their_mean_size": 27.4}, "RPBE against rev-vdW-DF2": {"on_each_member's_sign": {"agree": 5, "disagree": 0, "too_close_to_tell": 22}, "on_each_pair's_order": {"agree": 112, "disagree": 0, "too_close_to_tell": 239}, "mean_difference": -19.4, "mean_absolute_difference_as_percent_of_the_mean_size": 57.5, "mean_absolute_difference_in_changes_between_members_as_percent_of_their_mean_size": 57.5}}}]}